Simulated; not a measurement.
{"material": "Fm-3m SrF₂(110) on Pa-3 RuSe₂(100)", "family": "junctions of semiconductors and insulators", "design": {"substrate": "RuSe2", "film": "SrF2", "fit": 1}, "method": "One abrupt interface between two stoichiometric slabs in vacuum, at 0 K, with the film strained to the substrate. Indices are on the axes of each space group's standard setting. Each crystal was relaxed beforehand in r²SCAN+rVV10 in VASP. The learned potential PET-MAD ranked its faces and endings, and with D3 chose the arrangement, and but for magnetic metals and some other magnets set the film's thinning and inner displacements and each slab's far face, which DFT holds as they are. r²SCAN+rVV10 in our DFT code (PAW, 480 eV, dipole correction) relaxed up to 6 Å on each side of the interface, and the same atoms of each slab alone, for up to three pairs of endings. The values are those of the pair with the highest work of separation less the cost of its two cuts, which is the potential's less what the bare slabs gain in DFT. Band edges are those of the unstrained bulk crystals in HSE06, plus any spin–orbit shift from r²SCAN in VASP, lined up by the atoms' potentials in each slab's middle, and followed to the interface along any field there.", "check_against_measurements": {"summary": "The valence offsets were compared with published measurements on 103 pairs, whatever face was measured, and the conduction offsets on 40, many of them derived from measured gaps. They were 0.91 and 0.93 eV off (root mean square). Half of the valence offsets were within 0.38 eV, but 19 missed by over 1 eV, and the worst by 3.9 eV. Sorted afterwards, those with a face that is said to be made neutral by a partly filled plane, or with a warning of a field, did no better than predicting no change, and those with a gap of over 6 eV were about 1.2 eV off. The work and the dipole are unchecked. About a fifth of the library was added after this comparison: most of its magnets, ordered alloys and semimetals, every crystal of over 24 atoms, and those with Pr, Nd or a noble gas.", "properties": {"valence offset": {"bar": "missed, with a mean error in a change of 0.92 eV, against a bar of 0.35 and 1.76 for predicting no change", "least_change_taken_as_resolved": "0.95 eV"}, "conduction offset": {"bar": "missed, with a mean error in a change of 0.70 eV, against a bar of 0.35 and 1.42 for predicting no change", "least_change_taken_as_resolved": "0.95 eV"}}}, "known_limit": "Our DFT code often warns that a k-mesh, which is shifted off Γ, lacks the crystal's symmetry. For 107 bulk crystals with that warning, the HSE06 gaps were within 0.1 eV of VASP's. Its effect on the slabs is untested.", "warnings": ["Nothing tests how far the two crystals would react in time, or whether this interface could be grown. Other faces, endings or oxygen contents can give very different values."], "caution": "Some of these results are doubtful; see the notes after them.", "substrate": {"formula": "RuSe2", "space_group": "Pa-3", "lattice_lengths_A": [5.957, 5.957, 5.957], "face": "(100)", "cells_in_the_ending": 1, "outer_planes_before_relaxing": "Se₂, Ru₂ at 0.7 Å, Se₂ at 1.4 Å, Se₂ at 3.0 Å", "on_the_relaxed_bare_face": "each element's outermost atom lies at a depth of 0.0 Å for Se and 0.8 Å for Ru", "hse06_gap_eV": 1.23, "r2scan_rvv10_gap_without_spin_orbit_coupling_eV": 0.47, "spin_orbit_coupling_included": true, "bare_ionisation_energy_eV": 5.94, "bare_electron_affinity_eV": 4.71}, "film": {"formula": "SrF2", "space_group": "Fm-3m", "lattice_lengths_A": [5.774, 5.774, 5.774], "face": "(110)", "cells_in_the_ending": 1, "outer_planes_before_relaxing": "SrF₂, SrF₂ at 2.0 Å", "on_the_relaxed_bare_face": "each element's outermost atom lies at a depth of 0.0 Å for F and 0.2 Å for Sr", "note": "The lattice lengths are the unstrained crystal's, and the bare levels the strained film's.", "hse06_gap_eV": 9.07, "r2scan_rvv10_gap_without_spin_orbit_coupling_eV": 7.5, "spin_orbit_coupling_included": true, "bare_ionisation_energy_eV": 8.75, "bare_electron_affinity_eV": -0.33}, "fit": "3 cells of SrF₂(110) on 2 of RuSe₂(100), with [001] along [010], in 71.0 Å² and 177 atoms; the film is strained by +3.2% and −2.7% in the plane and +0.1% along its normal", "values": {"valence_offset_eV": -4.02, "conduction_offset_eV": 3.83, "work_of_separation_J_per_m2": 0.36, "shortest_distance_across_A": 2.2, "interface_dipole_eV": -1.21, "alignment": "straddling (type I), with the lower conduction edge in RuSe₂ and the higher valence edge in RuSe₂"}, "standard_errors": {}, "definitions": {"valence_offset_eV": "The film's valence edge less the substrate's.", "conduction_offset_eV": "The film's conduction edge less the substrate's.", "work_of_separation_J_per_m2": "The energy to part the interface into two relaxed slabs, with the film still strained.", "shortest_distance_across_A": "The shortest distance between an atom of the substrate and one of the film.", "interface_dipole_eV": "How far joining raises the film's levels against the substrate's, from where a common vacuum level puts them."}, "search": ["the learned potential PET-MAD, with D3's dispersion, relaxed 32 placings, and has a work of separation of 0.36 J/m² for this one", "RuSe₂ ends, before relaxing and in one cell of its face, in Se₂, Ru₂ at 0.7 Å, Se₂ at 1.4 Å, Se₂ at 3.0 Å", "SrF₂ ends, before relaxing and in one cell of its face, in SrF₂, SrF₂ at 2.0 Å"], "other_endings": [], "bonding": "shortest distance across 2.20 Å (F–Ru, the film's atom first); contacts within 1.17 times their covalent radii and 0.7 Å of both atoms' shortest: F–Ru 1.4 per nm² at 2.20 Å, Sr–Se 4.2 per nm² at 3.37–3.58 Å, Sr–Ru 2.8 per nm² at 3.82–3.84 Å", "structure": {"cell_A": [[5.957, 0.0, 0.0], [0.0, 11.914, 0.0], [0.0, 0.0, 56.0]], "symbols": "Se Se Ru Ru Se Se Se Se Ru Ru Se Se Se Se Ru Ru Se Se Se Se Ru Ru Se Se Se Se Ru Ru Se Se Se Se Ru Ru Se Se Se Se Ru Ru Se Se Se Se Ru Ru Se Se Se Se Ru Ru Se Se Se Se Ru Ru Se Se Se Se Ru Ru Se Se Se Se Ru Ru Se Se Se Se Ru Ru Se Se Se Se Ru Ru Se Se Se Se Ru Ru Se Se Se Se Ru Ru Se Se Sr F F Sr F F Sr F F Sr F F Sr F F Sr F F Sr F F Sr F F Sr F F Sr F F Sr F F Sr F F Sr F F Sr F F Sr F F Sr F F Sr F F Sr F F Sr F F Sr F F Sr F F Sr F F Sr F F Sr F F Sr F F Sr F F Sr F F", "substrate_atoms": 96, "positions_from_the_learned_potential_A": [[3.71, 3.69, 7.41], [5.23, 0.7, 7.41], [5.89, 2.89, 8.23], [3.05, 11.82, 8.23], [2.26, 2.22, 8.74], [0.72, 5.19, 8.74], [3.7, 5.23, 10.38], [5.24, 2.26, 10.38], [0.0, 0.01, 11.07], [2.98, 2.98, 11.07], [2.25, 0.73, 11.79], [0.73, 3.71, 11.79], [3.69, 3.69, 13.34], [5.24, 0.71, 13.34], [0.0, 2.98, 14.06], [2.98, 0.0, 14.06], [2.26, 2.26, 14.77], [0.71, 5.24, 14.77], [3.69, 5.24, 16.32], [5.24, 2.26, 16.32], [0.0, 0.0, 17.03], [2.98, 2.98, 17.03], [2.26, 0.71, 17.75], [0.71, 3.69, 17.75], [3.69, 3.69, 19.3], [5.24, 0.71, 19.3], [0.0, 2.98, 20.01], [2.98, 0.0, 20.01], [2.26, 2.26, 20.73], [0.71, 5.24, 20.73], [3.69, 5.24, 22.28], [5.24, 2.26, 22.28], [0.0, 0.0, 22.99], [2.98, 2.98, 22.99], [2.26, 0.71, 23.71], [0.71, 3.69, 23.71], [3.7, 3.71, 25.26], [5.23, 0.74, 25.26], [0.0, 2.99, 25.98], [2.98, 0.01, 25.97], [2.26, 2.25, 26.66], [0.72, 5.24, 26.68], [3.7, 5.19, 28.31], [5.25, 2.22, 28.31], [0.07, 11.83, 28.81], [2.92, 2.88, 28.82], [2.28, 0.68, 29.63], [0.74, 3.65, 29.66], [3.71, 9.64, 7.41], [5.23, 6.66, 7.41], [5.89, 8.84, 8.23], [3.05, 5.87, 8.23], [2.26, 8.17, 8.74], [0.72, 11.15, 8.74], [3.7, 11.19, 10.38], [5.24, 8.21, 10.38], [0.0, 5.96, 11.07], [2.98, 8.94, 11.07], [2.25, 6.69, 11.79], [0.73, 9.67, 11.79], [3.69, 9.65, 13.34], [5.24, 6.67, 13.34], [0.0, 8.94, 14.06], [2.98, 5.96, 14.06], [2.26, 8.22, 14.77], [0.71, 11.2, 14.77], [3.69, 11.2, 16.32], [5.24, 8.22, 16.32], [0.0, 5.96, 17.03], [2.98, 8.94, 17.03], [2.26, 6.67, 17.75], [0.71, 9.65, 17.75], [3.69, 9.65, 19.3], [5.24, 6.67, 19.3], [0.0, 8.94, 20.01], [2.98, 5.96, 20.01], [2.26, 8.22, 20.73], [0.71, 11.2, 20.73], [3.69, 11.2, 22.28], [5.24, 8.22, 22.28], [0.0, 5.96, 22.99], [2.98, 8.94, 22.99], [2.26, 6.67, 23.71], [0.71, 9.65, 23.71], [3.7, 9.66, 25.26], [5.23, 6.69, 25.26], [0.0, 8.94, 25.97], [2.98, 5.97, 25.97], [2.27, 8.23, 26.7], [0.72, 11.19, 26.66], [3.71, 11.16, 28.28], [5.25, 8.19, 28.3], [0.08, 5.85, 28.85], [2.94, 8.87, 28.89], [2.25, 6.66, 29.64], [0.7, 9.65, 29.64], [4.2, 11.31, 48.44], [5.59, 1.38, 48.59], [2.8, 1.38, 48.59], [1.22, 1.38, 46.64], [2.72, 11.31, 46.54], [5.67, 11.31, 46.53], [4.2, 11.31, 44.5], [5.71, 1.38, 44.53], [2.69, 1.38, 44.53], [1.22, 1.38, 42.48], [2.72, 11.31, 42.48], [5.67, 11.31, 42.48], [4.19, 11.31, 40.44], [5.7, 1.38, 40.44], [2.69, 1.38, 40.44], [1.22, 1.38, 38.4], [2.72, 11.31, 38.4], [5.67, 11.31, 38.4], [4.19, 11.33, 36.36], [5.72, 1.4, 36.34], [2.69, 1.34, 36.3], [1.29, 1.37, 34.22], [2.75, 11.11, 34.15], [5.68, 11.37, 34.36], [4.31, 11.33, 32.26], [5.76, 1.32, 32.15], [2.96, 1.41, 32.47], [4.2, 3.37, 48.44], [5.59, 5.35, 48.59], [2.8, 5.35, 48.59], [1.22, 5.35, 46.64], [2.72, 3.37, 46.54], [5.67, 3.37, 46.53], [4.2, 3.37, 44.5], [5.71, 5.35, 44.53], [2.69, 5.35, 44.53], [1.22, 5.36, 42.48], [2.72, 3.37, 42.48], [5.67, 3.37, 42.48], [4.19, 3.37, 40.44], [5.7, 5.36, 40.44], [2.69, 5.35, 40.44], [1.22, 5.36, 38.4], [2.72, 3.37, 38.4], [5.67, 3.37, 38.4], [4.22, 3.37, 36.37], [5.71, 5.34, 36.34], [2.69, 5.39, 36.31], [1.28, 5.36, 34.22], [2.79, 3.37, 34.36], [5.76, 3.37, 34.29], [4.34, 3.36, 32.38], [5.73, 5.44, 32.18], [2.93, 5.3, 32.41], [4.2, 7.34, 48.44], [5.59, 9.32, 48.59], [2.8, 9.32, 48.59], [1.22, 9.32, 46.64], [2.72, 7.34, 46.54], [5.67, 7.34, 46.53], [4.2, 7.34, 44.5], [5.71, 9.33, 44.53], [2.69, 9.33, 44.53], [1.22, 9.33, 42.48], [2.72, 7.34, 42.48], [5.67, 7.34, 42.48], [4.19, 7.34, 40.44], [5.7, 9.33, 40.44], [2.69, 9.33, 40.44], [1.22, 9.33, 38.4], [2.72, 7.34, 38.4], [5.67, 7.34, 38.4], [4.19, 7.32, 36.38], [5.65, 9.33, 36.39], [2.68, 9.33, 36.37], [1.11, 9.33, 34.45], [2.73, 7.51, 34.18], [5.67, 7.28, 34.38], [4.27, 7.33, 32.32], [5.61, 9.31, 32.59], [3.43, 9.31, 30.99]], "relaxed_positions_A": [[3.71, 3.69, 7.41], [5.23, 0.7, 7.41], [5.89, 2.89, 8.23], [3.05, 11.82, 8.23], [2.26, 2.22, 8.74], [0.72, 5.19, 8.74], [3.7, 5.23, 10.38], [5.24, 2.26, 10.38], [0.0, 0.01, 11.07], [2.98, 2.98, 11.07], [2.25, 0.73, 11.79], [0.73, 3.71, 11.79], [3.69, 3.69, 13.34], [5.24, 0.71, 13.34], [0.0, 2.98, 14.06], [2.98, 0.0, 14.06], [2.26, 2.26, 14.77], [0.71, 5.24, 14.77], [3.69, 5.24, 16.32], [5.24, 2.26, 16.32], [0.0, 0.0, 17.03], [2.98, 2.98, 17.03], [2.26, 0.71, 17.75], [0.71, 3.69, 17.75], [3.69, 3.69, 19.3], [5.24, 0.71, 19.3], [0.0, 2.98, 20.01], [2.98, 0.0, 20.01], [2.26, 2.26, 20.73], [0.71, 5.24, 20.73], [3.69, 5.24, 22.28], [5.24, 2.26, 22.28], [0.0, 0.0, 22.99], [2.98, 2.98, 22.99], [2.26, 0.71, 23.71], [0.71, 3.69, 23.71], [3.7, 3.7, 25.25], [5.24, 0.71, 25.24], [-0.01, 2.98, 25.98], [2.98, -0.0, 25.96], [2.26, 2.25, 26.66], [0.71, 5.24, 26.68], [3.69, 5.2, 28.28], [5.23, 2.22, 28.26], [0.06, 11.85, 28.81], [2.92, 2.9, 28.82], [2.26, 0.71, 29.6], [0.74, 3.69, 29.63], [3.71, 9.64, 7.41], [5.23, 6.66, 7.41], [5.89, 8.84, 8.23], [3.05, 5.87, 8.23], [2.26, 8.17, 8.74], [0.72, 11.15, 8.74], [3.7, 11.19, 10.38], [5.24, 8.21, 10.38], [0.0, 5.96, 11.07], [2.98, 8.94, 11.07], [2.25, 6.69, 11.79], [0.73, 9.67, 11.79], [3.69, 9.65, 13.34], [5.24, 6.67, 13.34], [0.0, 8.94, 14.06], [2.98, 5.96, 14.06], [2.26, 8.22, 14.77], [0.71, 11.2, 14.77], [3.69, 11.2, 16.32], [5.24, 8.22, 16.32], [0.0, 5.96, 17.03], [2.98, 8.94, 17.03], [2.26, 6.67, 17.75], [0.71, 9.65, 17.75], [3.69, 9.65, 19.3], [5.24, 6.67, 19.3], [0.0, 8.94, 20.01], [2.98, 5.96, 20.01], [2.26, 8.22, 20.73], [0.71, 11.2, 20.73], [3.69, 11.2, 22.28], [5.24, 8.22, 22.28], [0.0, 5.96, 22.99], [2.98, 8.94, 22.99], [2.26, 6.67, 23.71], [0.71, 9.65, 23.71], [3.69, 9.64, 25.25], [5.23, 6.68, 25.25], [-0.01, 8.93, 25.97], [2.98, 5.96, 25.98], [2.26, 8.23, 26.7], [0.72, 11.18, 26.66], [3.7, 11.16, 28.24], [5.24, 8.18, 28.29], [0.05, 5.87, 28.85], [2.93, 8.88, 28.88], [2.23, 6.69, 29.64], [0.72, 9.67, 29.62], [4.21, 11.3, 48.36], [5.61, 1.38, 48.51], [2.81, 1.38, 48.51], [1.23, 1.38, 46.56], [2.73, 11.31, 46.46], [5.69, 11.31, 46.46], [4.21, 11.31, 44.42], [5.72, 1.38, 44.46], [2.7, 1.38, 44.46], [1.23, 1.38, 42.41], [2.74, 11.31, 42.4], [5.68, 11.31, 42.4], [4.21, 11.31, 40.36], [5.71, 1.38, 40.36], [2.7, 1.38, 40.36], [1.23, 1.38, 38.32], [2.74, 11.31, 38.32], [5.68, 11.31, 38.32], [4.21, 11.32, 36.28], [5.73, 1.39, 36.28], [2.71, 1.34, 36.25], [1.31, 1.38, 34.15], [2.77, 11.12, 34.11], [5.7, 11.38, 34.3], [4.32, 11.32, 32.21], [5.8, 1.31, 32.09], [3.03, 1.43, 32.46], [4.21, 3.36, 48.36], [5.61, 5.35, 48.51], [2.81, 5.35, 48.51], [1.23, 5.35, 46.56], [2.73, 3.36, 46.46], [5.69, 3.36, 46.46], [4.21, 3.37, 44.42], [5.72, 5.35, 44.46], [2.7, 5.35, 44.46], [1.23, 5.35, 42.41], [2.74, 3.37, 42.4], [5.68, 3.37, 42.4], [4.21, 3.37, 40.36], [5.71, 5.35, 40.36], [2.7, 5.35, 40.36], [1.23, 5.35, 38.32], [2.74, 3.37, 38.32], [5.68, 3.37, 38.32], [4.23, 3.37, 36.29], [5.73, 5.34, 36.28], [2.7, 5.39, 36.25], [1.32, 5.36, 34.14], [2.81, 3.38, 34.3], [5.79, 3.37, 34.24], [4.4, 3.37, 32.31], [5.78, 5.45, 32.1], [2.99, 5.29, 32.38], [4.21, 7.33, 48.36], [5.61, 9.32, 48.51], [2.81, 9.32, 48.51], [1.23, 9.32, 46.56], [2.73, 7.34, 46.46], [5.69, 7.34, 46.46], [4.21, 7.34, 44.42], [5.72, 9.32, 44.46], [2.7, 9.32, 44.46], [1.23, 9.32, 42.41], [2.74, 7.34, 42.4], [5.68, 7.34, 42.4], [4.21, 7.34, 40.36], [5.71, 9.32, 40.36], [2.7, 9.32, 40.36], [1.23, 9.32, 38.32], [2.74, 7.34, 38.32], [5.68, 7.34, 38.32], [4.21, 7.32, 36.29], [5.67, 9.32, 36.32], [2.69, 9.32, 36.32], [1.14, 9.32, 34.37], [2.76, 7.51, 34.11], [5.7, 7.26, 34.31], [4.3, 7.32, 32.21], [5.59, 9.31, 32.57], [3.43, 9.33, 30.97]], "largest_force_eV_per_A": 0.079}, "notes_on_the_results": {"warnings": ["The joined cell has rearranged, moving an atom of F in SrF₂ by 1.4 Å, and another search could end elsewhere."]}, "run_times": ["structure search with the learned potential PET-MAD and D3 (177 atoms): 421 s on 16 vCPUs (AMD EPYC).", "r²SCAN+rVV10 potentials and edges of a bulk crystal in our DFT code, 2 runs (3 to 12 atoms): 6 to 8 s each on 16 vCPUs (AMD EPYC, Intel Xeon).", "HSE06 band edges of a bulk crystal in our DFT code, 2 runs (3 to 12 atoms): 9 to 13 s each on 16 vCPUs (AMD EPYC, Intel Xeon).", "r²SCAN+rVV10 relaxation of a slab in our DFT code, 3 runs (81 to 177 atoms): 60 to 1,485 s each on 16 vCPUs (Intel Xeon).", "r²SCAN+rVV10 single point of a slab in our DFT code, 3 runs (81 to 177 atoms): 59 to 332 s each on 16 vCPUs (Intel Xeon)."]}